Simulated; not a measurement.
{"step": "CCHOH* → CHC* + OH*", "face": "Ru(0001)", "method": "r²SCAN+rVV10 single points in two plane-wave PAW programs, our DFT code and VASP 6.6.1 (at 600 eV, mostly on its GW or hard potentials, with real-space projectors and from a rough start in RPBE), on a saddle and the minima on its two sides, as rev-vdW-DF2 made them from a learned potential's path. They share the slab of 64 atoms, the k-mesh and the smearing. Both values are without spin, so that they can be compared. rev-vdW-DF2 found no moment at the saddle, though r²SCAN may have a lower, magnetic state. The minima needn't be the lowest states of the reactants and products, and a star marks what is adsorbed. This tests the programs, and says nothing of the functional's own error.", "bonded": {"before": "C to 3 Ru; C to 1 Ru; O to 1 Ru", "top": "C to 3 Ru; C to 1 Ru; O to 1 Ru", "after": "C to 3 Ru (×2); O to 3 Ru"}, "top_above_the_minimum_before_it_eV": {"our DFT code": 0.634, "VASP": 0.636, "difference": "0.002 eV, 0.3% of their mean size"}, "top_above_the_minimum_after_it_eV": {"our DFT code": 1.329, "VASP": 1.326, "difference": "0.003 eV, 0.2% of their mean size"}, "run_times": ["r²SCAN+rVV10 single point on a slab in our DFT code, with a search for lower electronic states, 3 runs (69 atoms): 152 to 252 s each on 16 vCPUs (AMD EPYC)."]}